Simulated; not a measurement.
{"series": "Thermal ALD on CoSi₂(110) from Co(Me-amd)2", "what_changes": "the co-reactant", "about": "These values are gathered from the members' own records, and the series may have further members that aren't given here. A pair of members is compared in the methods that have both. The methods disagree on it if two put it in opposite orders, each by more than any stated margin, and it's otherwise too close to tell if one is within that margin. Signs are counted likewise. A percentage is null where the mean size is within the margin. Agreement between methods doesn't show that they're right.", "quantities": [{"quantity": "the lowest temperature at which the film grows, limited or not, in K", "methods_and_checks": ["Our own mean-field simulations of thermal ALD on one face of the film, every 25 °C from 50 to 650 °C, with rate constants from plane-wave DFT: rev-vdW-DF2's structures and vibrations, and each functional's single points. Doses are 10 Pa of the precursor for 2 s and 100 Pa of each co-reactant for 10 s. optB88-vdW is close kin to rev-vdW-DF2, and RPBE has no dispersion, which can give a molecule a false barrier to landing. The model has only the film's own surface and buries free carbon only where a quantity says so, so it can miss the decomposition that ends a real window. It assumes that by-products never return, so that an uphill cycle can run, that a dose of Si or B limits itself, and that just one layer of a compound film can react in a cycle, and mixes freely. It also assumes that H and a co-reactant's own species don't crowd the precursor's, though in DFT's layers they do. Many windows rest on that, so a note gives rev-vdW-DF2's value with shared crowding where it differs. Each cycle has its own list of steps, whose choice can change a carbon-bearing precursor's growth hundreds of times, and decide whether there is any. A full layer can jam, since a step's products need their whole size in it, which can give a false lack of growth. Growth can be very sensitive to those sizes: making one residue 7% smaller cut one cycle's a hundredfold, and giving fragments that differ only in H their own sizes, in place of one, moved some onsets by over 200 K, in several functionals alike. Growth counts as the film's where it's near its composition, the precursor doesn't go on depositing with its residues, and no one foreign solid stays favoured, with over one atom a nm² of its foreign elements on the face, through all the doses (in unlimited growth, the precursor's) of the last cycle, or of most of the last ones where they swing. One usually is after some dose, so a real film may be impure. Growth doesn't count as self-limited where a longer dose of the precursor, or of a co-reactant with Al or Zn, was found to raise the deposit steeply, to several layers. All four functionals put every checked deposition from a halide, a carbonyl or RuO4 too far uphill, by about half of its enthalpy's mean size, so a lack of growth, or etching, may be false even where they agree. This model missed our pass mark against published processes (70% of each outcome right, and temperatures within 50 K, better than guessing their median and 75% in order). So did an earlier version, whose cases guided its changes. It ran at its own doses, on flat faces, and is fitted to no case, but wasn't built blind to any. Growth counted, self-limited or not, at any temperature that the paper tried, unless one foreign solid stayed favoured. The figures are rev-vdW-DF2's. Its new cases are too few for a pass. Of 6 processes that grew the metal, it grew it in 3, but all of those are just old cases with one more dose. In 6 that grew an oxide or a nitride, it grew no metal, but nothing else either. For 7 precursors, its temperatures of decomposition were a mean 219 K from the published ones (42% of the absolute temperature; +162 K with its sign), or 120 K (23%; +40 K) if their carbon can become graphite, against 85 K for guessing their median. Many of the published ones are only upper bounds, and one is disputed. On the old cases, which are no test of the changes, it grew the metal in 19 of the 24 that did (RPBE in 4, and rev-vdW-DF2 in 2 if every adsorbate crowds every other), and wrongly in 3 of the 11 that didn't. It was off by 78 K (16%; +58 K) in 18 lowest reported temperatures of growth, against 47 K for guessing, and by 267 K (50%; +255 K) in 8 of decomposition, or 126 K (24%; +37 K) with graphite, against 86 K. Temperatures outside 50 to 650 °C count as those ends, and without graphite 9 of the 15 precursors didn't decompose below 650 °C. Most of the processes that grew the metal burn the ligands of Ru, Rh or Ir, and none confirms the model's growth from a chloride, or of a silicide or an aluminide. The model also missed our pass mark on published processes for Co, Cu, Ni, Pt, W and four nitrides, with no silicide or aluminide among them. They were listed beforehand, but the model was then changed after runs on closely related cycles, and a few weren't calculated. In rev-vdW-DF2 it grew the metal in 13 of 15 that did (7 if every adsorbate crowds every other, and 4 in RPBE), though two of those were only a Cu precursor's own decomposition. The count stayed at 13 until more of nitrogen's steps were added, which made it 14, but that came after these results had been seen, so the gain is no test. It grew the metal in just 2 of 12 more that had been set aside as poorer tests. It grew a conducting nitride in 2 of 10 that did, and only from 450 °C. Of 28 that gave an oxide, another nitride or nothing, it wrongly grew the conductor in 11 (4 with that crowding), and nothing in 14. With O₂ or O₃ as the only co-reactant, all 12 processes of Co, Cu, Ni and W really gave oxides, but it gave the metal in 7. It was off by a mean 122 K (23% of the absolute temperature; +89 K with its sign) in 11 lowest reported temperatures of growth, most of all on the nitrides, against 79 K for guessing their median. In 11 temperatures of decomposition, many only bounds and none on Cu or Ni, it was off by 264 K (51%; +264 K), or 135 K (26%; +84 K) with graphite, against 66 K. Those figures count as 650 °C the 2 that didn't grow below that, and the 7 that didn't decompose (1 with graphite)."], "members": [{"member": "Si2Cl6 and then H2", "note": "None up to 923 K in rev-vdW-DF2, r²SCAN+rVV10, optB88-vdW and RPBE. The precursor's carbon has no sink in the model's main runs, so any that stays shuts the face, and limits the growth by assumption. A lack of deposition by the precursor alone, or a window's upper end, is therefore no sign that it's stable. In the other limit, if its carbon can also become graphite with no barrier, which may be too easy, the precursor alone first goes on depositing at 350 °C in rev-vdW-DF2. Only bare C atoms and chains become graphite, so any other fragments can jam the face, and delay that by over 100 K. Each functional takes free Co(Me-amd)2 at its own lowest spin, with 1 unpaired electron in rev-vdW-DF2, but 3 in r²SCAN+rVV10. On the face they all began from rev-vdW-DF2's spin, so one that favours another may bind it too weakly, by up to several tenths of an eV."}, {"member": "Si2H6", "note": "None up to 923 K in rev-vdW-DF2, r²SCAN+rVV10, optB88-vdW and RPBE. The precursor's carbon has no sink in the model's main runs, so any that stays shuts the face, and limits the growth by assumption. A lack of deposition by the precursor alone, or a window's upper end, is therefore no sign that it's stable. In the other limit, if its carbon can also become graphite with no barrier, which may be too easy, the precursor alone first goes on depositing at 350 °C in rev-vdW-DF2. Only bare C atoms and chains become graphite, so any other fragments can jam the face, and delay that by over 100 K. Each functional takes free Co(Me-amd)2 at its own lowest spin, with 1 unpaired electron in rev-vdW-DF2, but 3 in r²SCAN+rVV10. On the face they all began from rev-vdW-DF2's spin, so one that favours another may bind it too weakly, by up to several tenths of an eV."}, {"member": "Si3H8", "note": "None up to 923 K in rev-vdW-DF2, r²SCAN+rVV10, optB88-vdW and RPBE. The precursor's carbon has no sink in the model's main runs, so any that stays shuts the face, and limits the growth by assumption. A lack of deposition by the precursor alone, or a window's upper end, is therefore no sign that it's stable. In the other limit, if its carbon can also become graphite with no barrier, which may be too easy, the precursor alone first goes on depositing at 350 °C in rev-vdW-DF2. Only bare C atoms and chains become graphite, so any other fragments can jam the face, and delay that by over 100 K. Each functional takes free Co(Me-amd)2 at its own lowest spin, with 1 unpaired electron in rev-vdW-DF2, but 3 in r²SCAN+rVV10. On the face they all began from rev-vdW-DF2's spin, so one that favours another may bind it too weakly, by up to several tenths of an eV."}, {"member": "SiCl4 and then H2", "note": "None up to 923 K in rev-vdW-DF2, r²SCAN+rVV10, optB88-vdW and RPBE. The precursor's carbon has no sink in the model's main runs, so any that stays shuts the face, and limits the growth by assumption. A lack of deposition by the precursor alone, or a window's upper end, is therefore no sign that it's stable. In the other limit, if its carbon can also become graphite with no barrier, which may be too easy, the precursor alone first goes on depositing at 350 °C in rev-vdW-DF2. Only bare C atoms and chains become graphite, so any other fragments can jam the face, and delay that by over 100 K. Each functional takes free Co(Me-amd)2 at its own lowest spin, with 1 unpaired electron in rev-vdW-DF2, but 3 in r²SCAN+rVV10. On the face they all began from rev-vdW-DF2's spin, so one that favours another may bind it too weakly, by up to several tenths of an eV."}, {"member": "SiH2Cl2", "note": "None up to 923 K in r²SCAN+rVV10 and RPBE. With shared crowding, 548 K. The cycles already deposit from 498 K in rev-vdW-DF2 (solid C), 623 K in r²SCAN+rVV10 (solid C) and 473 K in optB88-vdW (solid C), and only the favouring of that solid keeps this from counting. How much of it would form wasn't calculated. The precursor's carbon has no sink in the model's main runs, so any that stays shuts the face, and limits the growth by assumption. A lack of deposition by the precursor alone, or a window's upper end, is therefore no sign that it's stable. In the other limit, if its carbon can also become graphite with no barrier, which may be too easy, the precursor alone first goes on depositing at 350 °C in rev-vdW-DF2. Only bare C atoms and chains become graphite, so any other fragments can jam the face, and delay that by over 100 K. Each functional takes free Co(Me-amd)2 at its own lowest spin, with 1 unpaired electron in rev-vdW-DF2, but 3 in r²SCAN+rVV10. On the face they all began from rev-vdW-DF2's spin, so one that favours another may bind it too weakly, by up to several tenths of an eV. Near or below the simulated amounts of SiCl*, DFT's layers rebuild the face or react, so their saturation is unsure, and a real face may go on reacting.", "rev-vdW-DF2": 923.0, "optB88-vdW": 798.0}, {"member": "SiH2I2", "note": "None up to 923 K in rev-vdW-DF2, r²SCAN+rVV10, optB88-vdW and RPBE. The cycles already deposit from 523 K in rev-vdW-DF2 (solid C) and 498 K in optB88-vdW (solid C), and only the favouring of that solid keeps this from counting. How much of it would form wasn't calculated. The precursor's carbon has no sink in the model's main runs, so any that stays shuts the face, and limits the growth by assumption. A lack of deposition by the precursor alone, or a window's upper end, is therefore no sign that it's stable. In the other limit, if its carbon can also become graphite with no barrier, which may be too easy, the precursor alone first goes on depositing at 350 °C in rev-vdW-DF2. Only bare C atoms and chains become graphite, so any other fragments can jam the face, and delay that by over 100 K. Each functional takes free Co(Me-amd)2 at its own lowest spin, with 1 unpaired electron in rev-vdW-DF2, but 3 in r²SCAN+rVV10. On the face they all began from rev-vdW-DF2's spin, so one that favours another may bind it too weakly, by up to several tenths of an eV."}, {"member": "SiH3CH3", "note": "None up to 923 K in rev-vdW-DF2, r²SCAN+rVV10, optB88-vdW and RPBE. The precursor's carbon has no sink in the model's main runs, so any that stays shuts the face, and limits the growth by assumption. A lack of deposition by the precursor alone, or a window's upper end, is therefore no sign that it's stable. In the other limit, if its carbon can also become graphite with no barrier, which may be too easy, the precursor alone first goes on depositing at 350 °C in rev-vdW-DF2. Only bare C atoms and chains become graphite, so any other fragments can jam the face, and delay that by over 100 K. Each functional takes free Co(Me-amd)2 at its own lowest spin, with 1 unpaired electron in rev-vdW-DF2, but 3 in r²SCAN+rVV10. On the face they all began from rev-vdW-DF2's spin, so one that favours another may bind it too weakly, by up to several tenths of an eV."}, {"member": "SiH3Cl", "note": "None up to 923 K in rev-vdW-DF2, r²SCAN+rVV10, optB88-vdW and RPBE. The precursor's carbon has no sink in the model's main runs, so any that stays shuts the face, and limits the growth by assumption. A lack of deposition by the precursor alone, or a window's upper end, is therefore no sign that it's stable. In the other limit, if its carbon can also become graphite with no barrier, which may be too easy, the precursor alone first goes on depositing at 350 °C in rev-vdW-DF2. Only bare C atoms and chains become graphite, so any other fragments can jam the face, and delay that by over 100 K. Each functional takes free Co(Me-amd)2 at its own lowest spin, with 1 unpaired electron in rev-vdW-DF2, but 3 in r²SCAN+rVV10. On the face they all began from rev-vdW-DF2's spin, so one that favours another may bind it too weakly, by up to several tenths of an eV. Near or below the simulated amounts of SiCl*, DFT's layers rebuild the face or react, so their saturation is unsure, and a real face may go on reacting."}, {"member": "SiH3N(CH3)2", "note": "None up to 923 K in rev-vdW-DF2, r²SCAN+rVV10, optB88-vdW and RPBE. The precursor's carbon has no sink in the model's main runs, so any that stays shuts the face, and limits the growth by assumption. A lack of deposition by the precursor alone, or a window's upper end, is therefore no sign that it's stable. In the other limit, if its carbon can also become graphite with no barrier, which may be too easy, the precursor alone first goes on depositing at 350 °C in rev-vdW-DF2. Only bare C atoms and chains become graphite, so any other fragments can jam the face, and delay that by over 100 K. Each functional takes free Co(Me-amd)2 at its own lowest spin, with 1 unpaired electron in rev-vdW-DF2, but 3 in r²SCAN+rVV10. On the face they all began from rev-vdW-DF2's spin, so one that favours another may bind it too weakly, by up to several tenths of an eV."}, {"member": "SiH4", "note": "None up to 923 K in rev-vdW-DF2, r²SCAN+rVV10, optB88-vdW and RPBE. The precursor's carbon has no sink in the model's main runs, so any that stays shuts the face, and limits the growth by assumption. A lack of deposition by the precursor alone, or a window's upper end, is therefore no sign that it's stable. In the other limit, if its carbon can also become graphite with no barrier, which may be too easy, the precursor alone first goes on depositing at 350 °C in rev-vdW-DF2. Only bare C atoms and chains become graphite, so any other fragments can jam the face, and delay that by over 100 K. Each functional takes free Co(Me-amd)2 at its own lowest spin, with 1 unpaired electron in rev-vdW-DF2, but 3 in r²SCAN+rVV10. On the face they all began from rev-vdW-DF2's spin, so one that favours another may bind it too weakly, by up to several tenths of an eV."}, {"member": "SiH4 and then H2", "note": "None up to 923 K in RPBE. The cycles already deposit from 398 K in rev-vdW-DF2 (solid Si3N4), 548 K in r²SCAN+rVV10 (solid Si3N4) and 423 K in optB88-vdW (solid Si3N4), and only the favouring of that solid keeps this from counting. How much of it would form wasn't calculated. At 350 °C rev-vdW-DF2 favours solid C after Co(Me-amd)2, by 1.11 eV an atom; and SiC after SiH4, by 1.06 eV an atom. The model keeps such atoms on top, for another dose to remove, so a real film may be less pure, or that solid. The precursor's carbon has no sink in the model's main runs, so any that stays shuts the face, and limits the growth by assumption. A lack of deposition by the precursor alone, or a window's upper end, is therefore no sign that it's stable. In the other limit, if its carbon can also become graphite with no barrier, which may be too easy, the precursor alone first goes on depositing at 350 °C in rev-vdW-DF2. Only bare C atoms and chains become graphite, so any other fragments can jam the face, and delay that by over 100 K. Each functional takes free Co(Me-amd)2 at its own lowest spin, with 1 unpaired electron in rev-vdW-DF2, but 3 in r²SCAN+rVV10. On the face they all began from rev-vdW-DF2's spin, so one that favours another may bind it too weakly, by up to several tenths of an eV.", "rev-vdW-DF2": 573.0, "r²SCAN+rVV10": 673.0, "optB88-vdW": 548.0}, {"member": "SiHCl3 and then H2", "note": "None up to 923 K in rev-vdW-DF2, r²SCAN+rVV10, optB88-vdW and RPBE. The precursor's carbon has no sink in the model's main runs, so any that stays shuts the face, and limits the growth by assumption. A lack of deposition by the precursor alone, or a window's upper end, is therefore no sign that it's stable. In the other limit, if its carbon can also become graphite with no barrier, which may be too easy, the precursor alone first goes on depositing at 350 °C in rev-vdW-DF2. Only bare C atoms and chains become graphite, so any other fragments can jam the face, and delay that by over 100 K. Each functional takes free Co(Me-amd)2 at its own lowest spin, with 1 unpaired electron in rev-vdW-DF2, but 3 in r²SCAN+rVV10. On the face they all began from rev-vdW-DF2's spin, so one that favours another may bind it too weakly, by up to several tenths of an eV. Up to 400 °C the film is etched as CoCl2 in only some functionals (400 °C in RPBE), so that may be their error."}], "agreement": {"margin": 25.0, "all methods": {"on_each_member's_sign": {"agree": 2, "disagree": 0}, "on_each_pair's_order": {"agree": 1, "disagree": 0}}, "optB88-vdW against rev-vdW-DF2": {"on_each_member's_sign": {"agree": 2, "disagree": 0}, "on_each_pair's_order": {"agree": 1, "disagree": 0}, "mean_difference": -75.0, "mean_absolute_difference_as_percent_of_the_mean_size": 10.0, "mean_absolute_difference_in_changes_between_members_as_percent_of_their_mean_size": 28.6}}}, {"quantity": "the width of the film's window of self-limited growth up to 400 °C, in K (25 for each temperature in it)", "methods_and_checks": ["Our own mean-field simulations of thermal ALD on one face of the film, every 25 °C from 50 to 650 °C, with rate constants from plane-wave DFT: rev-vdW-DF2's structures and vibrations, and each functional's single points. Doses are 10 Pa of the precursor for 2 s and 100 Pa of each co-reactant for 10 s. optB88-vdW is close kin to rev-vdW-DF2, and RPBE has no dispersion, which can give a molecule a false barrier to landing. The model has only the film's own surface and buries free carbon only where a quantity says so, so it can miss the decomposition that ends a real window. It assumes that by-products never return, so that an uphill cycle can run, that a dose of Si or B limits itself, and that just one layer of a compound film can react in a cycle, and mixes freely. It also assumes that H and a co-reactant's own species don't crowd the precursor's, though in DFT's layers they do. Many windows rest on that, so a note gives rev-vdW-DF2's value with shared crowding where it differs. Each cycle has its own list of steps, whose choice can change a carbon-bearing precursor's growth hundreds of times, and decide whether there is any. A full layer can jam, since a step's products need their whole size in it, which can give a false lack of growth. Growth can be very sensitive to those sizes: making one residue 7% smaller cut one cycle's a hundredfold, and giving fragments that differ only in H their own sizes, in place of one, moved some onsets by over 200 K, in several functionals alike. Growth counts as the film's where it's near its composition, the precursor doesn't go on depositing with its residues, and no one foreign solid stays favoured, with over one atom a nm² of its foreign elements on the face, through all the doses (in unlimited growth, the precursor's) of the last cycle, or of most of the last ones where they swing. One usually is after some dose, so a real film may be impure. Growth doesn't count as self-limited where a longer dose of the precursor, or of a co-reactant with Al or Zn, was found to raise the deposit steeply, to several layers. All four functionals put every checked deposition from a halide, a carbonyl or RuO4 too far uphill, by about half of its enthalpy's mean size, so a lack of growth, or etching, may be false even where they agree. This model missed our pass mark against published processes (70% of each outcome right, and temperatures within 50 K, better than guessing their median and 75% in order). So did an earlier version, whose cases guided its changes. It ran at its own doses, on flat faces, and is fitted to no case, but wasn't built blind to any. Growth counted, self-limited or not, at any temperature that the paper tried, unless one foreign solid stayed favoured. The figures are rev-vdW-DF2's. Its new cases are too few for a pass. Of 6 processes that grew the metal, it grew it in 3, but all of those are just old cases with one more dose. In 6 that grew an oxide or a nitride, it grew no metal, but nothing else either. For 7 precursors, its temperatures of decomposition were a mean 219 K from the published ones (42% of the absolute temperature; +162 K with its sign), or 120 K (23%; +40 K) if their carbon can become graphite, against 85 K for guessing their median. Many of the published ones are only upper bounds, and one is disputed. On the old cases, which are no test of the changes, it grew the metal in 19 of the 24 that did (RPBE in 4, and rev-vdW-DF2 in 2 if every adsorbate crowds every other), and wrongly in 3 of the 11 that didn't. It was off by 78 K (16%; +58 K) in 18 lowest reported temperatures of growth, against 47 K for guessing, and by 267 K (50%; +255 K) in 8 of decomposition, or 126 K (24%; +37 K) with graphite, against 86 K. Temperatures outside 50 to 650 °C count as those ends, and without graphite 9 of the 15 precursors didn't decompose below 650 °C. Most of the processes that grew the metal burn the ligands of Ru, Rh or Ir, and none confirms the model's growth from a chloride, or of a silicide or an aluminide. The model also missed our pass mark on published processes for Co, Cu, Ni, Pt, W and four nitrides, with no silicide or aluminide among them. They were listed beforehand, but the model was then changed after runs on closely related cycles, and a few weren't calculated. In rev-vdW-DF2 it grew the metal in 13 of 15 that did (7 if every adsorbate crowds every other, and 4 in RPBE), though two of those were only a Cu precursor's own decomposition. The count stayed at 13 until more of nitrogen's steps were added, which made it 14, but that came after these results had been seen, so the gain is no test. It grew the metal in just 2 of 12 more that had been set aside as poorer tests. It grew a conducting nitride in 2 of 10 that did, and only from 450 °C. Of 28 that gave an oxide, another nitride or nothing, it wrongly grew the conductor in 11 (4 with that crowding), and nothing in 14. With O₂ or O₃ as the only co-reactant, all 12 processes of Co, Cu, Ni and W really gave oxides, but it gave the metal in 7. It was off by a mean 122 K (23% of the absolute temperature; +89 K with its sign) in 11 lowest reported temperatures of growth, most of all on the nitrides, against 79 K for guessing their median. In 11 temperatures of decomposition, many only bounds and none on Cu or Ni, it was off by 264 K (51%; +264 K), or 135 K (26%; +84 K) with graphite, against 66 K. Those figures count as 650 °C the 2 that didn't grow below that, and the 7 that didn't decompose (1 with graphite)."], "members": [{"member": "Si2Cl6 and then H2", "note": "The precursor's carbon has no sink in the model's main runs, so any that stays shuts the face, and limits the growth by assumption. A lack of deposition by the precursor alone, or a window's upper end, is therefore no sign that it's stable. In the other limit, if its carbon can also become graphite with no barrier, which may be too easy, the precursor alone first goes on depositing at 350 °C in rev-vdW-DF2. Only bare C atoms and chains become graphite, so any other fragments can jam the face, and delay that by over 100 K. Each functional takes free Co(Me-amd)2 at its own lowest spin, with 1 unpaired electron in rev-vdW-DF2, but 3 in r²SCAN+rVV10. On the face they all began from rev-vdW-DF2's spin, so one that favours another may bind it too weakly, by up to several tenths of an eV.", "rev-vdW-DF2": 0.0, "r²SCAN+rVV10": 0.0, "optB88-vdW": 0.0, "RPBE": 0.0}, {"member": "Si2H6", "note": "The precursor's carbon has no sink in the model's main runs, so any that stays shuts the face, and limits the growth by assumption. A lack of deposition by the precursor alone, or a window's upper end, is therefore no sign that it's stable. In the other limit, if its carbon can also become graphite with no barrier, which may be too easy, the precursor alone first goes on depositing at 350 °C in rev-vdW-DF2. Only bare C atoms and chains become graphite, so any other fragments can jam the face, and delay that by over 100 K. Each functional takes free Co(Me-amd)2 at its own lowest spin, with 1 unpaired electron in rev-vdW-DF2, but 3 in r²SCAN+rVV10. On the face they all began from rev-vdW-DF2's spin, so one that favours another may bind it too weakly, by up to several tenths of an eV.", "rev-vdW-DF2": 0.0, "r²SCAN+rVV10": 0.0, "optB88-vdW": 0.0, "RPBE": 0.0}, {"member": "Si3H8", "note": "The precursor's carbon has no sink in the model's main runs, so any that stays shuts the face, and limits the growth by assumption. A lack of deposition by the precursor alone, or a window's upper end, is therefore no sign that it's stable. In the other limit, if its carbon can also become graphite with no barrier, which may be too easy, the precursor alone first goes on depositing at 350 °C in rev-vdW-DF2. Only bare C atoms and chains become graphite, so any other fragments can jam the face, and delay that by over 100 K. Each functional takes free Co(Me-amd)2 at its own lowest spin, with 1 unpaired electron in rev-vdW-DF2, but 3 in r²SCAN+rVV10. On the face they all began from rev-vdW-DF2's spin, so one that favours another may bind it too weakly, by up to several tenths of an eV.", "rev-vdW-DF2": 0.0, "r²SCAN+rVV10": 0.0, "optB88-vdW": 0.0, "RPBE": 0.0}, {"member": "SiCl4 and then H2", "note": "The precursor's carbon has no sink in the model's main runs, so any that stays shuts the face, and limits the growth by assumption. A lack of deposition by the precursor alone, or a window's upper end, is therefore no sign that it's stable. In the other limit, if its carbon can also become graphite with no barrier, which may be too easy, the precursor alone first goes on depositing at 350 °C in rev-vdW-DF2. Only bare C atoms and chains become graphite, so any other fragments can jam the face, and delay that by over 100 K. Each functional takes free Co(Me-amd)2 at its own lowest spin, with 1 unpaired electron in rev-vdW-DF2, but 3 in r²SCAN+rVV10. On the face they all began from rev-vdW-DF2's spin, so one that favours another may bind it too weakly, by up to several tenths of an eV.", "rev-vdW-DF2": 0.0, "r²SCAN+rVV10": 0.0, "optB88-vdW": 0.0, "RPBE": 0.0}, {"member": "SiH2Cl2", "note": "With shared crowding, 150 K. The precursor's carbon has no sink in the model's main runs, so any that stays shuts the face, and limits the growth by assumption. A lack of deposition by the precursor alone, or a window's upper end, is therefore no sign that it's stable. In the other limit, if its carbon can also become graphite with no barrier, which may be too easy, the precursor alone first goes on depositing at 350 °C in rev-vdW-DF2. Only bare C atoms and chains become graphite, so any other fragments can jam the face, and delay that by over 100 K. Each functional takes free Co(Me-amd)2 at its own lowest spin, with 1 unpaired electron in rev-vdW-DF2, but 3 in r²SCAN+rVV10. On the face they all began from rev-vdW-DF2's spin, so one that favours another may bind it too weakly, by up to several tenths of an eV. Near or below the simulated amounts of SiCl*, DFT's layers rebuild the face or react, so their saturation is unsure, and a real face may go on reacting.", "rev-vdW-DF2": 0.0, "r²SCAN+rVV10": 0.0, "optB88-vdW": 0.0, "RPBE": 0.0}, {"member": "SiH2I2", "note": "The precursor's carbon has no sink in the model's main runs, so any that stays shuts the face, and limits the growth by assumption. A lack of deposition by the precursor alone, or a window's upper end, is therefore no sign that it's stable. In the other limit, if its carbon can also become graphite with no barrier, which may be too easy, the precursor alone first goes on depositing at 350 °C in rev-vdW-DF2. Only bare C atoms and chains become graphite, so any other fragments can jam the face, and delay that by over 100 K. Each functional takes free Co(Me-amd)2 at its own lowest spin, with 1 unpaired electron in rev-vdW-DF2, but 3 in r²SCAN+rVV10. On the face they all began from rev-vdW-DF2's spin, so one that favours another may bind it too weakly, by up to several tenths of an eV.", "rev-vdW-DF2": 0.0, "r²SCAN+rVV10": 0.0, "optB88-vdW": 0.0, "RPBE": 0.0}, {"member": "SiH3CH3", "note": "The precursor's carbon has no sink in the model's main runs, so any that stays shuts the face, and limits the growth by assumption. A lack of deposition by the precursor alone, or a window's upper end, is therefore no sign that it's stable. In the other limit, if its carbon can also become graphite with no barrier, which may be too easy, the precursor alone first goes on depositing at 350 °C in rev-vdW-DF2. Only bare C atoms and chains become graphite, so any other fragments can jam the face, and delay that by over 100 K. Each functional takes free Co(Me-amd)2 at its own lowest spin, with 1 unpaired electron in rev-vdW-DF2, but 3 in r²SCAN+rVV10. On the face they all began from rev-vdW-DF2's spin, so one that favours another may bind it too weakly, by up to several tenths of an eV.", "rev-vdW-DF2": 0.0, "r²SCAN+rVV10": 0.0, "optB88-vdW": 0.0, "RPBE": 0.0}, {"member": "SiH3Cl", "note": "The precursor's carbon has no sink in the model's main runs, so any that stays shuts the face, and limits the growth by assumption. A lack of deposition by the precursor alone, or a window's upper end, is therefore no sign that it's stable. In the other limit, if its carbon can also become graphite with no barrier, which may be too easy, the precursor alone first goes on depositing at 350 °C in rev-vdW-DF2. Only bare C atoms and chains become graphite, so any other fragments can jam the face, and delay that by over 100 K. Each functional takes free Co(Me-amd)2 at its own lowest spin, with 1 unpaired electron in rev-vdW-DF2, but 3 in r²SCAN+rVV10. On the face they all began from rev-vdW-DF2's spin, so one that favours another may bind it too weakly, by up to several tenths of an eV. Near or below the simulated amounts of SiCl*, DFT's layers rebuild the face or react, so their saturation is unsure, and a real face may go on reacting.", "rev-vdW-DF2": 0.0, "r²SCAN+rVV10": 0.0, "optB88-vdW": 0.0, "RPBE": 0.0}, {"member": "SiH3N(CH3)2", "note": "The precursor's carbon has no sink in the model's main runs, so any that stays shuts the face, and limits the growth by assumption. A lack of deposition by the precursor alone, or a window's upper end, is therefore no sign that it's stable. In the other limit, if its carbon can also become graphite with no barrier, which may be too easy, the precursor alone first goes on depositing at 350 °C in rev-vdW-DF2. Only bare C atoms and chains become graphite, so any other fragments can jam the face, and delay that by over 100 K. Each functional takes free Co(Me-amd)2 at its own lowest spin, with 1 unpaired electron in rev-vdW-DF2, but 3 in r²SCAN+rVV10. On the face they all began from rev-vdW-DF2's spin, so one that favours another may bind it too weakly, by up to several tenths of an eV.", "rev-vdW-DF2": 0.0, "r²SCAN+rVV10": 0.0, "optB88-vdW": 0.0, "RPBE": 0.0}, {"member": "SiH4", "note": "The precursor's carbon has no sink in the model's main runs, so any that stays shuts the face, and limits the growth by assumption. A lack of deposition by the precursor alone, or a window's upper end, is therefore no sign that it's stable. In the other limit, if its carbon can also become graphite with no barrier, which may be too easy, the precursor alone first goes on depositing at 350 °C in rev-vdW-DF2. Only bare C atoms and chains become graphite, so any other fragments can jam the face, and delay that by over 100 K. Each functional takes free Co(Me-amd)2 at its own lowest spin, with 1 unpaired electron in rev-vdW-DF2, but 3 in r²SCAN+rVV10. On the face they all began from rev-vdW-DF2's spin, so one that favours another may bind it too weakly, by up to several tenths of an eV.", "rev-vdW-DF2": 0.0, "r²SCAN+rVV10": 0.0, "optB88-vdW": 0.0, "RPBE": 0.0}, {"member": "SiH4 and then H2", "note": "With shared crowding, 75 K. The precursor's own deposition leaves 50 K of rev-vdW-DF2's window if its carbon can also become graphite with no barrier. At 350 °C rev-vdW-DF2 favours solid C after Co(Me-amd)2, by 1.11 eV an atom; and SiC after SiH4, by 1.06 eV an atom. The model keeps such atoms on top, for another dose to remove, so a real film may be less pure, or that solid. The precursor's carbon has no sink in the model's main runs, so any that stays shuts the face, and limits the growth by assumption. A lack of deposition by the precursor alone, or a window's upper end, is therefore no sign that it's stable. In the other limit, if its carbon can also become graphite with no barrier, which may be too easy, the precursor alone first goes on depositing at 350 °C in rev-vdW-DF2. Only bare C atoms and chains become graphite, so any other fragments can jam the face, and delay that by over 100 K. Each functional takes free Co(Me-amd)2 at its own lowest spin, with 1 unpaired electron in rev-vdW-DF2, but 3 in r²SCAN+rVV10. On the face they all began from rev-vdW-DF2's spin, so one that favours another may bind it too weakly, by up to several tenths of an eV.", "rev-vdW-DF2": 125.0, "r²SCAN+rVV10": 25.0, "optB88-vdW": 150.0, "RPBE": 0.0}, {"member": "SiHCl3 and then H2", "note": "The precursor's carbon has no sink in the model's main runs, so any that stays shuts the face, and limits the growth by assumption. A lack of deposition by the precursor alone, or a window's upper end, is therefore no sign that it's stable. In the other limit, if its carbon can also become graphite with no barrier, which may be too easy, the precursor alone first goes on depositing at 350 °C in rev-vdW-DF2. Only bare C atoms and chains become graphite, so any other fragments can jam the face, and delay that by over 100 K. Each functional takes free Co(Me-amd)2 at its own lowest spin, with 1 unpaired electron in rev-vdW-DF2, but 3 in r²SCAN+rVV10. On the face they all began from rev-vdW-DF2's spin, so one that favours another may bind it too weakly, by up to several tenths of an eV. Up to 400 °C the film is etched as CoCl2 in only some functionals (400 °C in RPBE), so that may be their error.", "rev-vdW-DF2": 0.0, "r²SCAN+rVV10": 0.0, "optB88-vdW": 0.0, "RPBE": 0.0}], "agreement": {"margin": 25.0, "all methods but RPBE": {"on_each_member's_sign": {"agree": 0, "disagree": 0, "too_close_to_tell": 12}, "on_each_pair's_order": {"agree": 0, "disagree": 0, "too_close_to_tell": 66}}, "all methods": {"on_each_member's_sign": {"agree": 0, "disagree": 0, "too_close_to_tell": 12}, "on_each_pair's_order": {"agree": 0, "disagree": 0, "too_close_to_tell": 66}}, "r²SCAN+rVV10 against rev-vdW-DF2": {"on_each_member's_sign": {"agree": 0, "disagree": 0, "too_close_to_tell": 12}, "on_each_pair's_order": {"agree": 0, "disagree": 0, "too_close_to_tell": 66}, "mean_difference": -8.33, "mean_absolute_difference_as_percent_of_the_mean_size": null, "mean_absolute_difference_in_changes_between_members_as_percent_of_their_mean_size": null}, "optB88-vdW against rev-vdW-DF2": {"on_each_member's_sign": {"agree": 1, "disagree": 0, "too_close_to_tell": 11}, "on_each_pair's_order": {"agree": 11, "disagree": 0, "too_close_to_tell": 55}, "mean_difference": 2.08, "mean_absolute_difference_as_percent_of_the_mean_size": null, "mean_absolute_difference_in_changes_between_members_as_percent_of_their_mean_size": null}, "RPBE against rev-vdW-DF2": {"on_each_member's_sign": {"agree": 0, "disagree": 0, "too_close_to_tell": 12}, "on_each_pair's_order": {"agree": 0, "disagree": 0, "too_close_to_tell": 66}, "mean_difference": -10.4, "mean_absolute_difference_as_percent_of_the_mean_size": null, "mean_absolute_difference_in_changes_between_members_as_percent_of_their_mean_size": null}}}]}